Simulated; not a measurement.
{"material": "P4₂/mnm GeO₂(101) on P6₃/mmc BN(0001)", "family": "junctions of semiconductors and insulators", "design": {"substrate": "BN", "film": "GeO2", "fit": 1}, "method": "One abrupt interface between two stoichiometric slabs in vacuum, at 0 K, with the film strained to the substrate. Indices are on the axes of each space group's standard setting. Each crystal was relaxed beforehand in r²SCAN+rVV10 in VASP. The learned potential PET-MAD ranked its faces and endings, and with D3 chose the arrangement, and but for magnetic metals and some other magnets set the film's thinning and inner displacements and each slab's far face, which DFT holds as they are. r²SCAN+rVV10 in our DFT code (PAW, 480 eV, dipole correction) relaxed up to 6 Å on each side of the interface, and the same atoms of each slab alone, for up to three pairs of endings. The values are those of the pair with the highest work of separation less the cost of its two cuts, which is the potential's less what the bare slabs gain in DFT. Band edges are those of the unstrained bulk crystals in HSE06, plus any spin–orbit shift from r²SCAN in VASP, lined up by the atoms' potentials in each slab's middle, and followed to the interface along any field there.", "check_against_measurements": {"summary": "The valence offsets were compared with published measurements on 103 pairs, whatever face was measured, and the conduction offsets on 40, many of them derived from measured gaps. They were 0.91 and 0.93 eV off (root mean square). Half of the valence offsets were within 0.38 eV, but 19 missed by over 1 eV, and the worst by 3.9 eV. Sorted afterwards, those with a face that is said to be made neutral by a partly filled plane, or with a warning of a field, did no better than predicting no change, and those with a gap of over 6 eV were about 1.2 eV off. The work and the dipole are unchecked. About a fifth of the library was added after this comparison: most of its magnets, ordered alloys and semimetals, every crystal of over 24 atoms, and those with Pr, Nd or a noble gas.", "properties": {"valence offset": {"bar": "missed, with a mean error in a change of 0.92 eV, against a bar of 0.35 and 1.76 for predicting no change", "least_change_taken_as_resolved": "0.95 eV"}, "conduction offset": {"bar": "missed, with a mean error in a change of 0.70 eV, against a bar of 0.35 and 1.42 for predicting no change", "least_change_taken_as_resolved": "0.95 eV"}}}, "warnings": ["Nothing tests how far the two crystals would react in time, or whether this interface could be grown. Other faces, endings or oxygen contents can give very different values."], "substrate": {"formula": "BN", "space_group": "P6_3/mmc", "lattice_lengths_A": [2.502, 2.502, 6.471], "face": "(0001)", "cells_in_the_ending": 1, "outer_planes_before_relaxing": "BN, BN at 3.2 Å", "on_the_relaxed_bare_face": "each element's outermost atom lies at a depth of 0.0 Å for B and 0.0 Å for N", "hse06_gap_eV": 5.52, "r2scan_rvv10_gap_without_spin_orbit_coupling_eV": 4.72, "spin_orbit_coupling_included": false, "bare_ionisation_energy_eV": 6.58, "bare_electron_affinity_eV": 1.07}, "film": {"formula": "GeO2", "space_group": "P4_2/mnm", "lattice_lengths_A": [4.4, 4.4, 2.875], "face": "(101)", "cells_in_the_ending": 1, "outer_planes_before_relaxing": "O₂, Ge₂ at 0.7 Å, O₂ at 1.5 Å, O₂ at 2.4 Å", "on_the_relaxed_bare_face": "each element's outermost atom lies at a depth of 0.0 Å for O and 0.8 Å for Ge", "note": "The lattice lengths are the unstrained crystal's, and the bare levels the strained film's.", "hse06_gap_eV": 3.75, "r2scan_rvv10_gap_without_spin_orbit_coupling_eV": 2.51, "spin_orbit_coupling_included": true, "bare_ionisation_energy_eV": 8.92, "bare_electron_affinity_eV": 5.17}, "fit": "1 cell of GeO₂(101) on 4 of BN(0001), with [010] along [1-100], in 21.7 Å² and 96 atoms; the film is strained by −1.5% and −4.8% in the plane and +2.2% along its normal", "values": {"valence_offset_eV": -2.16, "conduction_offset_eV": -3.92, "work_of_separation_J_per_m2": 0.36, "shortest_distance_across_A": 2.91, "interface_dipole_eV": 0.18, "alignment": "staggered (type II), with the lower conduction edge in GeO₂ and the higher valence edge in BN"}, "standard_errors": {}, "definitions": {"valence_offset_eV": "The film's valence edge less the substrate's.", "conduction_offset_eV": "The film's conduction edge less the substrate's.", "work_of_separation_J_per_m2": "The energy to part the interface into two relaxed slabs, with the film still strained.", "shortest_distance_across_A": "The shortest distance between an atom of the substrate and one of the film.", "interface_dipole_eV": "How far joining raises the film's levels against the substrate's, from where a common vacuum level puts them."}, "search": ["the learned potential PET-MAD, with D3's dispersion, relaxed 32 placings, and has a work of separation of 0.49 J/m² for this one", "BN ends, before relaxing and in one cell of its face, in BN, BN at 3.2 Å", "GeO₂ ends, before relaxing and in one cell of its face, in O₂, Ge₂ at 0.7 Å, O₂ at 1.5 Å, O₂ at 2.4 Å"], "other_endings": [], "bonding": "shortest distance across 2.91 Å (O–B, the film's atom first); contacts within 1.17 times their covalent radii and 0.7 Å of both atoms' shortest: none", "structure": {"cell_A": [[0.0, 4.334, 0.0], [-5.005, 0.0, 0.0], [0.0, 0.0, 51.2]], "symbols": "B N B N B N B N B N B N B N B N B N B N B N B N B N B N B N B N B N B N B N B N B N B N B N B N O O Ge Ge O O O O Ge Ge O O O O Ge Ge O O O O Ge Ge O O O O Ge Ge O O O O Ge Ge O O O O Ge Ge O O O O Ge Ge O O", "substrate_atoms": 48, "positions_from_the_learned_potential_A": [[-2.49, 1.44, 6.52], [-1.23, 0.72, 6.52], [-1.26, 0.71, 9.85], [-2.51, 1.44, 9.85], [-2.5, 1.44, 13.21], [-1.25, 0.72, 13.21], [-1.25, 0.72, 16.45], [-2.5, 1.44, 16.45], [-2.49, 1.45, 19.81], [-1.24, 0.73, 19.8], [-1.25, 0.74, 23.1], [-2.5, 1.46, 23.06], [-3.74, 3.61, 6.52], [-2.49, 2.89, 6.52], [-2.51, 2.88, 9.85], [-3.76, 3.6, 9.85], [-3.75, 3.61, 13.21], [-2.5, 2.89, 13.21], [-2.5, 2.89, 16.45], [-3.75, 3.61, 16.45], [-3.74, 3.62, 19.81], [-2.49, 2.9, 19.8], [-2.5, 2.9, 23.1], [-3.75, 3.63, 23.1], [-4.99, 1.44, 6.52], [-3.74, 0.72, 6.52], [-3.76, 0.71, 9.85], [-0.01, 1.44, 9.85], [0.0, 1.44, 13.21], [-3.75, 0.72, 13.21], [-3.75, 0.72, 16.45], [0.0, 1.44, 16.45], [-5.0, 1.45, 19.81], [-3.74, 0.73, 19.8], [-3.75, 0.74, 23.1], [-5.0, 1.46, 23.06], [-1.23, 3.61, 6.52], [-4.99, 2.89, 6.52], [-0.01, 2.88, 9.85], [-1.26, 3.6, 9.85], [-1.25, 3.61, 13.21], [0.0, 2.89, 13.21], [0.0, 2.89, 16.45], [-1.25, 3.61, 16.45], [-1.24, 3.62, 19.81], [-5.0, 2.9, 19.8], [-5.0, 2.91, 23.09], [-1.25, 3.63, 23.11], [-0.22, 3.73, 44.68], [-2.72, 3.06, 44.68], [-4.17, 2.51, 43.84], [-1.67, 4.28, 43.84], [-3.16, 0.95, 43.2], [-0.65, 1.51, 43.2], [-1.73, 3.67, 42.11], [-4.23, 3.13, 42.11], [-0.72, 2.28, 41.44], [-3.23, 0.18, 41.44], [-4.71, 0.96, 40.69], [-2.2, 1.5, 40.69], [-3.26, 3.68, 39.71], [-0.76, 3.11, 39.71], [-2.24, 2.31, 38.98], [-4.75, 0.15, 38.98], [-1.2, 0.97, 38.23], [-3.71, 1.49, 38.23], [-4.78, 3.66, 37.26], [-2.28, 3.14, 37.26], [-3.74, 2.31, 36.52], [-1.24, 0.15, 36.52], [-2.7, 0.97, 35.77], [-0.2, 1.49, 35.77], [-1.28, 3.66, 34.8], [-3.78, 3.14, 34.8], [-0.24, 2.31, 34.06], [-2.74, 0.15, 34.06], [-4.2, 0.97, 33.31], [-1.7, 1.49, 33.31], [-2.77, 3.66, 32.34], [-0.27, 3.14, 32.34], [-1.73, 2.31, 31.6], [-4.24, 0.15, 31.6], [-0.71, 0.95, 30.85], [-3.22, 1.51, 30.85], [-4.28, 3.67, 29.87], [-1.77, 3.12, 29.87], [-3.26, 2.35, 29.15], [-0.76, 0.11, 29.15], [-2.25, 0.96, 28.46], [-4.75, 1.5, 28.46], [-0.82, 3.68, 27.37], [-3.32, 3.12, 27.36], [-4.83, 2.12, 26.75], [-2.32, 0.34, 26.75], [-3.76, 0.91, 25.89], [-1.26, 1.55, 25.89]], "relaxed_positions_A": [[-2.49, 1.44, 6.52], [-1.23, 0.72, 6.52], [-1.26, 0.71, 9.85], [-2.51, 1.44, 9.85], [-2.5, 1.44, 13.21], [-1.25, 0.72, 13.21], [-1.25, 0.72, 16.45], [-2.5, 1.44, 16.45], [-2.49, 1.46, 19.72], [-1.24, 0.74, 19.72], [-1.23, 0.74, 23.0], [-2.48, 1.46, 22.97], [-3.74, 3.61, 6.52], [-2.49, 2.89, 6.52], [-2.51, 2.88, 9.85], [-3.76, 3.6, 9.85], [-3.75, 3.61, 13.21], [-2.5, 2.89, 13.21], [-2.5, 2.89, 16.45], [-3.75, 3.61, 16.45], [-3.74, 3.63, 19.72], [-2.49, 2.91, 19.73], [-2.48, 2.9, 23.0], [-3.73, 3.62, 23.02], [-4.99, 1.44, 6.52], [-3.74, 0.72, 6.52], [-3.76, 0.71, 9.85], [-0.01, 1.44, 9.85], [0.0, 1.44, 13.21], [-3.75, 0.72, 13.21], [-3.75, 0.72, 16.45], [0.0, 1.44, 16.45], [-4.99, 1.46, 19.72], [-3.74, 0.74, 19.72], [-3.73, 0.73, 23.0], [-4.98, 1.45, 22.98], [-1.23, 3.61, 6.52], [-4.99, 2.89, 6.52], [-0.01, 2.88, 9.85], [-1.26, 3.6, 9.85], [-1.25, 3.61, 13.21], [0.0, 2.89, 13.21], [0.0, 2.89, 16.45], [-1.25, 3.61, 16.45], [-1.24, 3.63, 19.72], [-4.99, 2.91, 19.73], [-4.98, 2.89, 23.0], [-1.23, 3.62, 23.03], [-0.22, 3.74, 44.67], [-2.72, 3.06, 44.67], [-4.17, 2.51, 43.83], [-1.67, 4.28, 43.83], [-3.16, 0.95, 43.19], [-0.65, 1.52, 43.19], [-1.73, 3.67, 42.1], [-4.23, 3.13, 42.1], [-0.72, 2.28, 41.43], [-3.23, 0.18, 41.43], [-4.71, 0.96, 40.68], [-2.2, 1.51, 40.68], [-3.26, 3.68, 39.7], [-0.76, 3.12, 39.7], [-2.24, 2.32, 38.97], [-4.75, 0.15, 38.97], [-1.2, 0.97, 38.22], [-3.71, 1.49, 38.22], [-4.78, 3.66, 37.25], [-2.28, 3.14, 37.25], [-3.74, 2.32, 36.51], [-1.24, 0.15, 36.51], [-2.7, 0.97, 35.76], [-0.2, 1.49, 35.76], [-1.28, 3.66, 34.79], [-3.78, 3.14, 34.79], [-0.24, 2.32, 34.05], [-2.74, 0.15, 34.05], [-4.2, 0.97, 33.3], [-1.7, 1.49, 33.3], [-2.77, 3.66, 32.33], [-0.27, 3.14, 32.33], [-1.73, 2.32, 31.59], [-4.24, 0.15, 31.59], [-0.72, 0.95, 30.85], [-3.22, 1.52, 30.85], [-4.27, 3.68, 29.87], [-1.77, 3.13, 29.87], [-3.26, 2.35, 29.13], [-0.75, 0.12, 29.13], [-2.25, 0.96, 28.45], [-4.75, 1.51, 28.45], [-0.82, 3.68, 27.36], [-3.32, 3.12, 27.36], [-4.82, 2.13, 26.72], [-2.32, 0.34, 26.72], [-3.78, 0.9, 25.9], [-1.28, 1.57, 25.91]], "largest_force_eV_per_A": 0.117}, "run_times": ["structure search with the learned potential PET-MAD and D3 (96 atoms): 259 s on 16 vCPUs (AMD EPYC).", "r²SCAN+rVV10 potentials and edges of a bulk crystal in our DFT code, 2 runs (4 to 6 atoms): 3 to 4 s each on 16 vCPUs (AMD EPYC).", "HSE06 band edges of a bulk crystal in our DFT code, 2 runs (4 to 6 atoms): 4 to 5 s each on 16 vCPUs (AMD EPYC).", "r²SCAN+rVV10 relaxation of a slab in our DFT code, 3 runs (48 to 96 atoms): 30 to 251 s each on 16 vCPUs (AMD EPYC).", "r²SCAN+rVV10 single point of a slab in our DFT code, 3 runs (48 to 96 atoms): 20 to 75 s each on 16 vCPUs (AMD EPYC)."]}